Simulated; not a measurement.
{"property": "segregation of a dopant, solute or vacancy to a planar fault", "host": "Ru", "host_structure": "hcp", "fault": "coherent twin boundary on (1 0 -1 1)", "guest": "Te on a site of Ru", "series": ["Guests on sites of Ru at the coherent twin boundary on (1 0 -1 1) in hcp Ru"], "definition": "A segregation energy is that of the cell with the guest at a site, less that with it at the reference, 8.4 Å from the fault's middle. A negative one means that the fault binds the guest. The crystal is mirrored across the boundary.", "method": "r²SCAN in our DFT code, with plane waves and PAW, in a fixed periodic cell of 252 sites, in which the faults lie 19 Å apart and the guest 9.7 Å from its images. The learned potential PET-MAD, which knows no charge, relaxed 15 starts, with the guest or its neighbours pushed off each site. r²SCAN relaxed every atom, from each ideal site, keeping each start's symmetry. The plane waves faded out smoothly about a cutoff of 450 eV, with Gaussian smearing of 0.2 eV, and energies are taken to zero width. It was relaxed on 4×3×1 k-points, and its energy is on 7×6×1 (generalised). Our DFT code's search for lower electronic states ran on each final structure, on the coarser mesh, and included magnetic ones. PBEsol and RPBE repeated the main sites as single points on r²SCAN's structures, at 360 and 360 eV. The structures were scaled by 0.996 for PBEsol and 1.011 for RPBE, which brings the pure host to that functional's own volume. There is no spin–orbit coupling, and no vibration or temperature. Neighbours are listed out to 3.22 Å, or to 1.22 times the nearest one's distance if that is more.", "known_errors": "These segregation energies haven't been checked against measurements. Wider or longer cells, or denser k-meshes, moved the energies of ten substitutional solutes in nonmagnetic elemental metals by 0.005 eV (5%) on average, and at most by 0.02. Larger cells weren't tried in compounds. A search with three times the starts and no symmetry changed one of 13 cases drawn at random, none of them an interstitial, by over 0.01 eV. That was Ni in TiN, by 0.06, which can leave its site in several directions. A metal's expansion is an estimate, corrected by the finer mesh's stress and a guessed stiffness, and can differ by 0.05 Å from its relaxed structure's.", "segregation_energy_on_the_tighter_site_in_the_fault's_middle_plane_eV": {"r2SCAN": -0.474, "PBEsol": -0.475, "RPBE": -0.445}, "agreement": "The methods agree on the sign. They span 0.03, or 6% of their mean size.", "sites": [{"height_ang": 0.0, "segregation_energy_eV": {"r2SCAN": -0.474, "PBEsol": -0.475, "RPBE": -0.445}, "r2SCAN": {"without_the_guest": {"neighbours_ang": "2 Ru at 2.526, 4 Ru at 2.610, 2 Ru at 2.617, 1 Ru at 2.623, 2 Ru at 2.704", "bader_charge_e": 0.0}, "neighbours_ang": "2 Ru at 2.594, 1 Ru at 2.675, 4 Ru at 2.690, 2 Ru at 2.700, 2 Ru at 2.745", "move_off_the_site_ang": 0.03, "bader_charge_e": 0.17, "segregation_on_the_coarser_mesh_eV": -0.519}}, {"height_ang": 0.0, "segregation_energy_eV": {"r2SCAN": -0.099, "PBEsol": -0.12, "RPBE": -0.114}, "r2SCAN": {"without_the_guest": {"neighbours_ang": "2 Ru at 2.617, 1 Ru at 2.623, 2 Ru at 2.704, 4 Ru at 2.726, 4 Ru at 2.886", "bader_charge_e": 0.0}, "neighbours_ang": "2 Ru at 2.655, 1 Ru at 2.665, 2 Ru at 2.779, 4 Ru at 2.794, 4 Ru at 2.968", "move_off_the_site_ang": 0.02, "bader_charge_e": 0.16, "segregation_on_the_coarser_mesh_eV": -0.147}}, {"height_ang": -1.89, "segregation_energy_eV": {"r2SCAN": -0.079}, "r2SCAN": {"without_the_guest": {"neighbours_ang": "3 Ru at 2.609, 1 Ru at 2.675, 2 Ru at 2.685, 2 Ru at 2.704, 2 Ru at 2.716, 2 Ru at 2.726", "bader_charge_e": -0.01}, "neighbours_ang": "1 Ru at 2.612, 2 Ru at 2.675, 1 Ru at 2.736, 2 Ru at 2.745, 2 Ru at 2.771, 2 Ru at 2.808, 2 Ru at 2.825", "move_off_the_site_ang": 0.07, "bader_charge_e": 0.16, "segregation_on_the_coarser_mesh_eV": -0.121}}, {"height_ang": -8.07, "segregation_energy_eV": {"r2SCAN": 0.017}, "r2SCAN": {"without_the_guest": {"neighbours_ang": "6 Ru at 2.642, 6 Ru at 2.705", "bader_charge_e": 0.0}, "neighbours_ang": "5 Ru at 2.709, 1 Ru at 2.721, 4 Ru at 2.769, 2 Ru at 2.776", "move_off_the_site_ang": 0.0, "bader_charge_e": 0.16, "segregation_on_the_coarser_mesh_eV": 0.011}}, {"height_ang": -8.41, "role": "the reference", "stands_at_eV": 0.0, "r2SCAN": {"without_the_guest": {"neighbours_ang": "6 Ru at 2.643, 4 Ru at 2.702, 2 Ru at 2.705", "bader_charge_e": 0.0}, "neighbours_ang": "3 Ru at 2.706, 2 Ru at 2.713, 1 Ru at 2.721, 4 Ru at 2.765, 2 Ru at 2.778", "move_off_the_site_ang": 0.01, "bader_charge_e": 0.16}}], "relaxation_volume_at_the_reference_from_the_cell's_pressure_r2SCAN_ang3": 6.2, "clean_fault_r2SCAN": {"energy_mJ_per_m2": 589, "expansion_along_the_normal_ang": 0.06, "volume_for_each_site_ang3": 13.55}, "perfect_crystal_r2SCAN": {"space_group": "P6_3/mmc (194)", "unstrained_cell_to_which_the_indices_refer": {"a_ang": 2.704, "b_ang": 2.704, "c_ang": 4.263, "alpha": 90.0, "beta": 90.0, "gamma": 120.0}, "bulk_modulus_at_fixed_shape_and_sites_GPa": 338}, "structures_r2SCAN": {"about": "The atoms are those nearest the guest, in Å from it, with z along the fault's normal.", "cell_ang": [[0.0, -9.727, 0.0], [9.465, 4.864, 0.0], [0.0, 0.0, 37.078]], "at_a_height_of_0.0_ang": ["Te 0.000 0.000 0.000", "Ru 0.000 -1.148 -2.326", "Ru 0.000 -1.148 2.326", "Ru 0.000 2.675 0.000", "Ru 1.417 1.191 -1.951", "Ru 1.417 1.191 1.951", "Ru -1.417 1.191 -1.951", "Ru -1.417 1.191 1.951", "Ru 1.375 -2.324 0.000", "Ru -1.375 -2.324 0.000", "Ru 2.745 -0.023 0.000", "Ru -2.745 -0.023 0.000", "Ru 2.710 -1.127 -2.291", "Ru 2.710 -1.127 2.291", "Ru -2.710 -1.127 -2.291", "Ru -2.710 -1.127 2.291", "Ru -2.711 2.595 0.000", "Ru 2.711 2.595 0.000", "Ru 0.000 -3.700 -1.881", "Ru 0.000 -3.700 1.881", "Ru 1.356 -0.001 -4.311", "Ru 1.356 -0.001 4.311", "Ru -1.356 -0.001 -4.311", "Ru -1.356 -0.001 4.311", "Ru 0.000 2.256 -3.975", "Ru 0.000 2.256 3.975", "Ru -1.354 3.750 -2.279", "Ru -1.354 3.750 2.279", "Ru 1.354 3.750 -2.279", "Ru 1.354 3.750 2.279"], "at_the_reference": ["Te 0.000 0.000 0.000", "Ru 0.000 -2.684 0.341", "Ru 1.381 2.302 0.353", "Ru -1.381 2.302 0.353", "Ru -1.381 -1.530 -1.764", "Ru 1.381 -1.530 -1.764", "Ru 0.000 1.160 2.461", "Ru 2.765 -0.002 0.011", "Ru -2.765 -0.002 0.011", "Ru -1.397 -1.137 2.100", "Ru 1.397 -1.137 2.100", "Ru 1.373 1.156 -2.120", "Ru -1.373 1.156 -2.120", "Ru -2.706 -2.617 0.338", "Ru 2.706 -2.617 0.338", "Ru 0.000 3.380 -1.719", "Ru 2.707 1.133 2.406", "Ru -2.707 1.133 2.406", "Ru 0.000 -0.374 -3.781", "Ru 0.000 -3.730 -2.058", "Ru 0.000 3.740 2.048", "Ru -1.356 -3.745 2.399", "Ru 1.356 -3.745 2.399", "Ru 1.356 0.005 4.457", "Ru 4.061 2.257 0.346", "Ru -4.061 2.257 0.346", "Ru -1.356 0.005 4.457", "Ru -4.064 -1.499 -1.723", "Ru 4.064 -1.499 -1.723", "Ru 2.703 3.390 -1.718"]}, "notes_on_the_results": {"doubts": ["r²SCAN in VASP gave no result, as its run crashed, or ran out of time or memory."]}, "run_times": ["r²SCAN relaxation of the perfect crystal, in our DFT code (2 atoms): 19 s on 8 vCPUs (AMD EPYC).", "a search of a boundary's structures on the learned potential PET-MAD (36 atoms): 39 s on 16 vCPUs (Intel Xeon).", "r²SCAN relaxation of a fault, with single points of it and of the perfect crystal, in our DFT code (36 atoms): 875 s on 16 vCPUs (AMD EPYC).", "a search of a guest's sites and forms on the learned potential PET-MAD (252 atoms): 94 s on 16 vCPUs (AMD EPYC).", "r²SCAN runs of the wide cell without a guest, in our DFT code, 2 runs (252 atoms): 1,338 to 3,319 s each on 16 vCPUs (AMD EPYC 9755, Intel Xeon).", "r²SCAN relaxation and single point of a guest at one site, in our DFT code, 5 runs (252 atoms): 3,111 to 8,159 s each on 32 vCPUs (AMD EPYC, AMD EPYC 9755, Intel Xeon).", "PBEsol search for the perfect crystal's volume, in our DFT code (2 atoms): 7 s on 8 vCPUs (AMD EPYC).", "PBEsol single points on r²SCAN's structures, in our DFT code, 3 runs (252 atoms): 55 to 74 s each on one H100.", "RPBE search for the perfect crystal's volume, in our DFT code (2 atoms): 9 s on 8 vCPUs (AMD EPYC).", "RPBE single points on r²SCAN's structures, in our DFT code, 3 runs (252 atoms): 48 to 51 s each on one H100."]}